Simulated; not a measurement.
{"material": "amorphous Ge₂₇Sb₁₃Se₃₁.₈S₂₈.₂", "family": "chalcogenide glasses", "design": {"Ge": 27, "As": 0, "Sb": 13, "Si": 0, "Ga": 0, "chalcogens": {"Se": 53, "S": 47}}, "nominal_atomic_percent": {"Ge": 27, "Sb": 13, "Se": 31.8, "S": 28.2}, "method": "One small cell of this glass, which a learned potential quenched from the melt. r²SCAN-D3 in the DFT code relaxed the atoms without spin, in a cell whose volume the potential had set, and HSE06 was run on the result. A gap lies between a cell's highest filled and lowest empty levels at Γ. The gap without tail states leaves about four orbitals per hundred atoms out of each band. The formation energy is from the elements' crystals, with no correction. The quench is many orders of magnitude faster than any real melt's, and the glass has no hydrogen or pores, so a deposited film may be denser or lighter. This composition may crystallise or unmix when it is really melted. In tests r²SCAN-D3 lowered the potential's resting cells by 20 to 75 meV/atom, so the potential's structures are approximate.", "check_against_measurements": "None of these values has been checked against measurements.", "atoms_in_the_cell": {"Ge": 21, "S": 22, "Sb": 10, "Se": 25}, "shows_crystalline_order": false, "formation_energy_ev_per_atom": -0.211, "r2scan_gap_ev": 0.608, "r2scan_gap_without_tail_states_ev": 1.791, "hse06_gap_ev": 0.816, "hse06_gap_without_tail_states_ev": 2.267, "relaxation": {"converged": true, "steps": 20, "energy_change_ev": -3.26, "largest_force_left_ev_per_angstrom": 0.058}, "structure_from_the_learned_potential": {"cubic_cell_side_angstrom": 13.115, "positions_angstrom": {"Ge": [[0.878, 9.793, 11.995], [8.83, 0.065, 1.872], [0.742, 11.273, 8.607], [11.46, 1.783, 3.773], [7.057, 6.864, 0.587], [7.472, 4.28, 8.303], [6.736, 12.034, 9.153], [13.063, 10.489, 4.143], [1.799, 2.04, 4.019], [3.561, 12.31, 11.765], [9.601, 4.008, 6.109], [7.269, 10.469, 6.018], [7.258, 10.622, 2.715], [8.917, 6.243, 10.579], [8.948, 7.531, 6.79], [4.124, 3.69, 9.093], [7.463, 3.653, 2.017], [3.019, 6.684, 10.197], [6.909, 11.643, 12.262], [11.871, 5.214, 3.116], [0.793, 8.214, 2.007]], "S": [[7.148, 12.842, 3.254], [0.123, 12.941, 9.951], [8.694, 9.958, 4.383], [7.227, 7.122, 2.797], [3.264, 1.761, 5.707], [11.859, 10.361, 8.125], [1.422, 7.854, 12.987], [0.781, 6.157, 2.918], [5.974, 2.622, 8.432], [9.531, 3.412, 8.275], [5.16, 12.086, 0.384], [5.379, 8.302, 0.211], [4.711, 12.643, 8.464], [6.546, 4.771, 0.149], [8.778, 7.702, 12.396], [6.884, 5.73, 9.873], [1.854, 0.041, 2.979], [5.276, 11.165, 5.264], [2.377, 2.318, 9.007], [10.135, 6.097, 2.056], [13.021, 1.871, 5.322], [1.913, 11.296, 0.198]], "Sb": [[1.317, 5.38, 7.26], [4.025, 10.573, 7.314], [0.669, 0.368, 0.891], [12.199, 8.64, 6.041], [11.175, 6.479, 12.996], [11.049, 11.852, 10.114], [1.544, 3.229, 11.116], [5.21, 3.0, 4.961], [3.007, 3.874, 2.314], [5.318, 8.669, 2.634]], "Se": [[11.658, 10.099, 11.946], [9.257, 2.209, 4.638], [10.139, 4.525, 11.65], [7.547, 5.327, 6.096], [2.081, 9.778, 9.93], [10.19, 7.355, 8.954], [5.133, 2.284, 2.393], [11.013, 12.774, 2.809], [7.528, 0.353, 10.873], [3.96, 5.187, 4.315], [12.186, 3.128, 1.966], [6.828, 8.597, 7.397], [2.78, 1.465, 12.793], [11.89, 9.371, 2.244], [2.145, 9.549, 3.381], [11.488, 5.342, 5.505], [8.722, 10.987, 0.628], [3.925, 5.741, 7.863], [1.444, 7.903, 6.687], [6.559, 10.074, 10.507], [8.291, 12.157, 7.364], [8.532, 1.923, 0.51], [3.892, 4.478, 11.378], [0.686, 5.855, 9.765], [1.826, 11.845, 6.608]]}}, "structure_relaxed_by_dft": {"cubic_cell_side_angstrom": 13.115, "positions_angstrom": {"Ge": [[0.636, 9.924, 12.084], [8.838, 0.218, 2.31], [0.595, 11.505, 8.752], [11.515, 2.018, 3.63], [7.015, 6.762, 0.578], [7.475, 3.937, 8.391], [6.745, 12.142, 9.459], [0.15, 10.46, 4.219], [1.907, 2.168, 3.731], [3.379, 12.4, 11.975], [10.24, 3.894, 6.763], [7.197, 10.4, 6.39], [7.087, 10.769, 3.099], [8.922, 6.015, 10.706], [9.015, 7.54, 7.067], [3.944, 3.61, 8.835], [7.241, 3.71, 2.116], [2.362, 6.754, 9.023], [6.77, 11.818, 12.519], [12.071, 5.277, 2.821], [0.881, 8.234, 2.03]], "S": [[7.159, 12.985, 3.722], [0.173, 0.042, 10.24], [8.546, 9.909, 4.68], [7.768, 7.194, 2.642], [3.297, 1.867, 5.476], [11.601, 11.137, 8.165], [1.26, 7.948, 12.929], [1.122, 6.105, 2.752], [5.769, 2.49, 8.271], [9.144, 2.553, 8.466], [4.953, 12.05, 0.605], [5.158, 8.055, 0.649], [4.657, 12.568, 8.807], [6.466, 4.682, 0.159], [8.463, 7.602, 12.233], [6.908, 5.336, 10.007], [1.676, 0.103, 2.86], [5.202, 11.065, 5.556], [2.315, 2.097, 8.777], [10.932, 6.387, 1.217], [0.074, 2.39, 5.084], [1.768, 11.306, 0.317]], "Sb": [[1.173, 5.334, 6.188], [3.993, 10.529, 7.646], [0.416, 0.433, 0.783], [12.359, 8.553, 6.246], [12.067, 5.509, 12.427], [11.005, 12.19, 10.306], [1.291, 3.272, 10.655], [5.362, 2.906, 4.692], [3.143, 3.925, 1.959], [5.623, 8.346, 3.016]], "Se": [[11.427, 10.255, 12.02], [9.558, 2.902, 4.488], [10.086, 4.137, 11.551], [8.02, 5.223, 6.433], [1.659, 9.747, 9.948], [10.254, 7.119, 9.133], [5.077, 2.095, 2.211], [11.044, 12.825, 3.14], [7.34, 0.583, 11.168], [4.288, 5.184, 3.949], [12.296, 2.942, 1.564], [6.79, 8.53, 7.745], [2.449, 1.653, 12.783], [11.995, 9.368, 2.372], [2.333, 9.453, 3.373], [11.784, 6.187, 5.356], [8.547, 11.183, 1.036], [3.905, 5.45, 7.389], [1.767, 7.873, 6.611], [6.82, 10.174, 10.799], [8.192, 12.221, 7.591], [8.619, 1.993, 0.849], [3.546, 4.536, 11.004], [0.323, 5.293, 8.735], [1.863, 11.855, 6.816]]}}, "run_times": ["a learned potential's quench at 0.5 K/ps in LAMMPS, 4 melts to a run, 4 runs (400 to 401 atoms): 4,846 to 6,051 s each on 4 vCPUs (AMD EPYC, Intel Xeon).", "a learned potential's quench of 6 small cells in LAMMPS (78 atoms): 240 s on 4 vCPUs (AMD EPYC).", "r²SCAN-D3 relaxation, 6 runs (77 to 78 atoms): 178 to 326 s each on 16 vCPUs (AMD EPYC, Intel Xeon).", "r²SCAN-D3 single point, 6 runs (77 to 78 atoms): 8 to 14 s each on 16 vCPUs (AMD EPYC).", "HSE06 single point, 6 runs (77 to 78 atoms): 32 to 43 s each on 16 vCPUs (AMD EPYC, Intel Xeon)."]}